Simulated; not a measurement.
{"material": "P4/mmm TiAlN₂(001) [rock salt (100)] on F-43m HoNiSb(100)", "family": "metals on semiconductors and insulators", "design": {"substrate": "HoNiSb", "film": "TiAlN2", "fit": 1}, "method": "One abrupt interface between two stoichiometric slabs in vacuum, at 0 K, with the film strained to the substrate. Indices are on the axes of each space group's standard setting. Each crystal was relaxed beforehand in r²SCAN+rVV10 in VASP. The learned potential PET-MAD ranked its faces and endings, and with D3 chose the arrangement, and but for magnetic metals and some other magnets set the film's thinning and inner displacements and each slab's far face, which DFT holds as they are. r²SCAN+rVV10 in our DFT code (PAW, 480 eV, dipole correction) relaxed up to 6 Å on each side of the interface, and the same atoms of each slab alone, for up to three pairs of endings. The values are those of the pair with the highest work of separation less the cost of its two cuts, which is the potential's less what the bare slabs gain in DFT. Band edges are those of the unstrained bulk crystals in HSE06, plus any spin–orbit shift from r²SCAN in VASP, lined up by the atoms' potentials in each slab's middle, and followed to the interface along any field there.", "check_against_measurements": {"summary": "The barriers were compared with published measurements on 249 pairs, whatever face was measured and with a pair's two barriers related by its measured gap, and were 0.45 eV off for electrons and 0.53 for holes (root mean square), with the largest misses on wide gaps. Their differences between two substrates under one metal beat predicting none, though for electrons only narrowly without the gaps of over 5 eV, but those between two metals on one substrate didn't: they were 0.44 eV off against 0.38, though 70% of those measured at 0.2 eV or more had the right sign. The works were compared with those of 62 pairs, mostly from liquid drops on ceramics or glass and then raised by 28% (the median by which the solid metals' calculated surface energies exceed their liquids' measured surface tensions), and were 0.76 J/m² too high on average, most of all on nitrides, SiC and diamond, and their differences were worse than predicting none (1.04 against 0.54 J/m²). The dipole is unchecked. Where two metals' barriers were calculated to differ by 0.65 eV or more, the measured difference was typically a third of that, so a ranking of metals is the calculation's, and may not hold in real contacts. The 25 electron barriers that were calculated at 0.6 eV or less, with 1.5 eV or more for holes, were 0.5 eV too low on average. About a fifth of the library was added after this comparison: most of its magnets, ordered alloys and semimetals, every crystal of over 24 atoms, and those with Pr, Nd or a noble gas. Eleven electron barriers with those metals, seven of them Cr's, were then 0.77 eV off, or 0.43 without Cr on BN, which was 2.2 eV too low. Three more were stopped unfinished.", "properties": {"electron barrier": {"bar": "missed, with an error in a change of substrate of 0.63 eV, against a bar of 0.40 and 1.31 for predicting no change", "least_change_taken_as_resolved": "0.65 eV"}, "hole barrier": {"bar": "missed, with an error in a change of substrate of 0.80 eV, against a bar of 0.40 and 1.71 for predicting no change", "least_change_taken_as_resolved": "0.8 eV"}}, "failed": {"a barrier's change between two metals on one substrate": "an error of 0.44 eV, against a bar of 0.40 and 0.38 for predicting no change", "work of separation": "an error in a change of 1.04 J/m², against a bar of 0.45 and 0.54 for predicting no change"}}, "known_limit": "Against measurements of liquid metals on crystals with a gap, this method's works of separation did worse than predicting no change. They are those of ideal, clean faces, and can be many times the measured ones, above all on diamond, SiC and nitrides. Where our DFT code holds a lanthanide's 4f shell in the core, it uses pslibrary's PAW files with an added f projector. That projector was set by agreement with VASP, so a repeat in VASP isn't wholly independent.", "warnings": ["Under this face, TiAlN₂'s ordered cell has planes with unlike shares of Al and Ti, where a random alloy's are alike. So its bare levels and the values belong to this ordering and ending, and needn't be the alloy's.", "The 4f electrons of Ho are held in the core, as for a trivalent atom, by pslibrary's PAW files with an added f projector that was set by agreement with VASP.", "TiAlN₂ is a small ordered cell, which stands for a crystal whose mixed atoms are usually disordered.", "Nothing tests how far the two crystals would react in time, or whether this interface could be grown. Other faces, endings or oxygen contents can give very different values."], "caution": "Some of these results are doubtful; see the notes after them.", "substrate": {"formula": "HoNiSb", "space_group": "F-43m", "lattice_lengths_A": [6.273, 6.273, 6.273], "face": "(100)", "cells_in_the_ending": 2, "outer_planes_before_relaxing": "Ni, Ho₂Sb₂ at 1.6 Å", "on_the_relaxed_bare_face": "each element's outermost atom lies at a depth of 0.0 Å for Ni, 1.1 Å for Sb and 1.1 Å for Ho", "hse06_gap_eV": 0.41, "r2scan_rvv10_gap_without_spin_orbit_coupling_eV": 0.39, "spin_orbit_coupling_included": true, "bare_ionisation_energy_eV": 3.88, "bare_electron_affinity_eV": 3.47}, "film": {"formula": "TiAlN2", "space_group": "P4/mmm", "lattice_lengths_A": [2.923, 2.923, 4.207], "face": "(001)", "cells_in_the_ending": 1, "outer_planes_before_relaxing": "TiN, AlN at 2.1 Å", "on_the_relaxed_bare_face": "each element's outermost atom lies at a depth of 0.0 Å for N, 0.0 Å for Ti and 2.1 Å for Al", "note": "The lattice lengths are the unstrained crystal's, and the bare levels the strained film's.", "bare_work_function_eV": 1.69}, "fit": "9 cells of TiAlN₂(001) on 4 of HoNiSb(100), with [010] along [01-1], in 78.7 Å² and 204 atoms; the film is strained by +1.1% and +1.1% in the plane and −0.5% along its normal", "values": {"electron_barrier_eV": 0.17, "hole_barrier_eV": 0.25, "work_of_separation_J_per_m2": 1.88, "shortest_distance_across_A": 1.9, "interface_dipole_eV": -1.95}, "standard_errors": {}, "definitions": {"electron_barrier_eV": "The substrate's conduction edge less the Fermi level.", "hole_barrier_eV": "The Fermi level less the substrate's valence edge.", "work_of_separation_J_per_m2": "The energy to part the interface into two relaxed slabs, with the film still strained.", "shortest_distance_across_A": "The shortest distance between an atom of the substrate and one of the film.", "interface_dipole_eV": "How far joining raises the film's levels against the substrate's, from where a common vacuum level puts them."}, "search": ["the learned potential PET-MAD, with D3's dispersion, relaxed 32 placings of 2 pairs of endings, and has a work of separation of 1.79 J/m² for this one", "HoNiSb(100) is made neutral by a partly filled outer plane, and ends, before relaxing and in 2 cells of its face, in Ni, Ho₂Sb₂ at 1.6 Å", "TiAlN₂ ends, before relaxing and in one cell of its face, in TiN, AlN at 2.1 Å", "TiAlN₂'s indices are on its ordered cell's axes, and its (001) is the (100) face of its parent rock salt", "the potential has no spin, and was given Y in place of Ho"], "other_endings": ["in the same DFT with TiAlN₂ ending in AlN, TiN at 2.1 Å, which ranks 0.45 J/m² behind: electron barrier 0.20 eV, hole barrier 0.22 eV, dipole −1.01 eV and work of separation 1.44 J/m², with a bare work function of 2.66 eV for TiAlN₂ and N–Ni nearest across (its joined cell's furthest atom, of Al, moved 0.44 Å)"], "bonding": "shortest distance across 1.90 Å (N–Ni, the film's atom first); contacts within 1.17 times their covalent radii and 0.7 Å of both atoms' shortest: N–Ni 2.5 per nm² at 1.90 Å, Ti–Ni 2.5 per nm² at 2.40 Å, N–Ho 2.5 per nm² at 2.75 Å, Ti–Sb 5.1 per nm² at 3.06–3.43 Å, Ti–Ho 2.5 per nm² at 3.30 Å", "structure": {"cell_A": [[0.0, 8.871, 0.0], [-8.871, 0.0, 0.0], [0.0, 0.0, 50.4]], "symbols": "Ni Ho Sb Ho Sb Ni Ni Ho Sb Ho Sb Ni Ni Ho Sb Ho Sb Ni Ni Ho Sb Ho Sb Ni Ni Ho Sb Ho Sb Ni Ni Ho Sb Ho Sb Ni Ni Ho Sb Ho Sb Ni Ni Ho Sb Ho Sb Ni Ni Ho Sb Ho Sb Ni Ni Ho Sb Ho Sb Ni Ni Ho Sb Ho Sb Ni Ni Ho Sb Ho Sb Ni Ni Ho Sb Ho Sb Ni Ni Ho Sb Ho Sb Ni Ni Ho Sb Ho Sb Ni Ni Ho Sb Ho Sb Ni Al N Ti N Al N Ti N Al N Ti N Al N Ti N Al N Ti N Al N Ti N Al N Ti N Al N Ti N Al N Ti N Al N Ti N Al N Ti N Al N Ti N Al N Ti N Al N Ti N Al N Ti N Al N Ti N Al N Ti N Al N Ti N Al N Ti N Al N Ti N Al N Ti N Al N Ti N Al N Ti N Al N Ti N Al N Ti N Al N Ti N Al N Ti N", "substrate_atoms": 96, "positions_from_the_learned_potential_A": [[-8.87, 6.66, 6.85], [-2.3, 6.66, 8.05], [-0.0, 4.45, 8.01], [-2.13, 2.22, 8.05], [-0.0, 8.86, 8.01], [-2.22, 4.44, 9.63], [-6.65, 4.44, 9.63], [-4.44, 4.43, 11.19], [-2.21, 2.22, 11.19], [-0.0, 4.44, 11.19], [-2.23, 6.65, 11.19], [-0.0, 6.65, 12.77], [0.0, 2.22, 12.77], [-6.65, 2.22, 14.34], [-0.0, 4.44, 14.34], [-2.22, 2.22, 14.34], [-8.87, 0.0, 14.34], [-2.22, 4.44, 15.91], [-6.65, 4.44, 15.91], [-0.0, 0.0, 17.48], [-2.22, 2.22, 17.48], [0.0, 4.44, 17.48], [-6.65, 2.22, 17.48], [-0.0, 6.65, 19.05], [0.0, 2.22, 19.05], [-2.22, 6.65, 20.61], [-8.87, 4.44, 20.61], [-2.22, 2.22, 20.61], [-4.44, 4.44, 20.61], [-2.22, 4.44, 22.18], [-6.65, 4.44, 22.18], [-0.0, 0.0, 23.75], [-2.22, 2.22, 23.75], [0.0, 4.44, 23.75], [-6.65, 2.22, 23.75], [-8.87, 6.65, 25.32], [-8.87, 2.22, 25.32], [-6.66, 2.2, 26.94], [-0.01, 4.44, 26.85], [-6.65, 6.67, 26.94], [-8.86, 8.86, 26.97], [-2.22, 4.44, 28.34], [-6.65, 4.44, 28.45], [-0.1, 8.82, 30.27], [-2.17, 2.21, 29.92], [-8.85, 4.73, 29.92], [-2.28, 6.65, 29.92], [-0.32, 2.7, 31.48], [-4.43, 2.22, 6.85], [-6.74, 2.22, 8.05], [-4.44, 0.01, 8.01], [-6.57, 6.66, 8.05], [-4.44, 4.43, 8.01], [-6.65, 0.0, 9.63], [-2.22, 0.0, 9.63], [-0.0, 8.87, 11.19], [-6.65, 6.65, 11.19], [-4.44, 0.01, 11.19], [-6.66, 2.22, 11.19], [-4.44, 2.22, 12.77], [-4.44, 6.65, 12.77], [-2.22, 6.65, 14.34], [-4.44, 0.0, 14.34], [-6.65, 6.65, 14.34], [-4.44, 4.44, 14.34], [-6.65, 0.0, 15.91], [-2.22, 0.0, 15.91], [-4.44, 4.44, 17.48], [-6.65, 6.65, 17.48], [-4.44, 0.0, 17.48], [-2.22, 6.65, 17.48], [-4.44, 2.22, 19.05], [-4.44, 6.65, 19.05], [-6.65, 2.22, 20.61], [-4.44, 0.0, 20.61], [-6.65, 6.65, 20.61], [-8.87, 0.0, 20.61], [-6.65, 0.0, 22.18], [-2.22, 0.0, 22.18], [-4.44, 4.44, 23.75], [-6.65, 6.65, 23.75], [-4.44, 0.0, 23.75], [-2.22, 6.65, 23.75], [-4.44, 2.22, 25.32], [-4.44, 6.65, 25.32], [-2.22, 6.68, 26.84], [-4.45, 0.01, 26.97], [-2.21, 2.19, 26.84], [-4.43, 4.43, 26.85], [-6.65, 8.87, 28.63], [-2.22, 8.87, 28.47], [-4.46, 4.14, 29.92], [-6.49, 6.69, 30.18], [-4.34, 0.05, 30.27], [-6.83, 2.17, 30.18], [-4.12, 6.16, 31.48], [-0.74, 2.95, 43.46], [-8.14, 4.43, 43.55], [-8.14, 4.43, 41.41], [-0.74, 2.95, 41.4], [-0.74, 2.95, 39.34], [-8.14, 4.43, 39.34], [-8.15, 4.43, 37.28], [-0.75, 2.95, 37.29], [-0.76, 2.93, 35.22], [-8.16, 4.42, 35.26], [-8.11, 4.42, 33.24], [-0.75, 2.94, 33.3], [-0.74, 5.91, 43.46], [-8.14, 7.39, 43.55], [-8.14, 7.39, 41.41], [-0.74, 5.91, 41.4], [-0.74, 5.91, 39.34], [-8.14, 7.39, 39.34], [-8.15, 7.39, 37.27], [-0.75, 5.91, 37.29], [-0.78, 5.91, 35.19], [-8.17, 7.39, 35.22], [-8.12, 7.32, 33.17], [-0.73, 5.88, 33.2], [-0.74, 8.87, 43.46], [-8.14, 1.47, 43.55], [-8.14, 1.47, 41.41], [-0.74, 8.87, 41.4], [-0.74, 8.87, 39.34], [-8.14, 1.47, 39.34], [-8.15, 1.46, 37.28], [-0.75, 8.87, 37.3], [-0.77, 8.86, 35.14], [-8.15, 1.44, 35.24], [-8.05, 1.45, 33.19], [-0.72, 8.84, 33.09], [-6.66, 2.95, 43.46], [-5.18, 4.43, 43.55], [-5.18, 4.43, 41.41], [-6.66, 2.95, 41.4], [-6.66, 2.95, 39.34], [-5.18, 4.43, 39.34], [-5.17, 4.43, 37.28], [-6.66, 2.95, 37.3], [-6.65, 2.95, 35.27], [-5.16, 4.44, 35.26], [-5.21, 4.44, 33.24], [-6.64, 2.98, 33.35], [-6.66, 5.91, 43.46], [-5.18, 7.39, 43.55], [-5.18, 7.39, 41.41], [-6.66, 5.91, 41.4], [-6.66, 5.91, 39.34], [-5.18, 7.39, 39.34], [-5.17, 7.4, 37.28], [-6.66, 5.91, 37.29], [-6.66, 5.92, 35.27], [-5.17, 7.42, 35.24], [-5.27, 7.42, 33.18], [-6.68, 5.89, 33.35], [-6.66, 8.87, 43.46], [-5.18, 1.47, 43.55], [-5.18, 1.47, 41.41], [-6.66, 8.87, 41.4], [-6.66, 8.87, 39.34], [-5.18, 1.47, 39.34], [-5.16, 1.47, 37.27], [-6.66, 8.87, 37.29], [-6.66, 8.87, 35.23], [-5.15, 1.47, 35.22], [-5.2, 1.54, 33.16], [-6.66, 8.87, 33.26], [-3.7, 2.95, 43.46], [-2.23, 4.43, 43.55], [-2.22, 4.43, 41.41], [-3.7, 2.95, 41.4], [-3.7, 2.95, 39.34], [-2.22, 4.43, 39.34], [-2.22, 4.43, 37.27], [-3.69, 2.95, 37.29], [-3.66, 2.95, 35.18], [-2.22, 4.43, 35.2], [-2.22, 4.43, 33.04], [-3.72, 2.98, 33.2], [-3.7, 5.91, 43.46], [-2.23, 7.39, 43.55], [-2.22, 7.39, 41.41], [-3.7, 5.91, 41.4], [-3.7, 5.91, 39.34], [-2.22, 7.39, 39.34], [-2.22, 7.4, 37.27], [-3.69, 5.92, 37.29], [-3.68, 5.94, 35.22], [-2.22, 7.41, 35.18], [-2.21, 7.38, 32.98], [-3.7, 5.93, 33.3], [-3.7, 8.87, 43.46], [-2.23, 1.47, 43.55], [-2.22, 1.47, 41.41], [-3.7, 8.87, 41.4], [-3.7, 8.87, 39.34], [-2.22, 1.47, 39.34], [-2.23, 1.46, 37.27], [-3.69, 8.87, 37.29], [-3.68, 0.0, 35.14], [-2.23, 1.45, 35.18], [-2.24, 1.49, 32.98], [-3.73, 0.02, 33.09]], "relaxed_positions_A": [[-8.87, 6.66, 6.85], [-2.3, 6.66, 8.05], [-0.0, 4.45, 8.01], [-2.13, 2.22, 8.05], [-0.0, 8.86, 8.01], [-2.22, 4.44, 9.63], [-6.65, 4.44, 9.63], [-4.44, 4.43, 11.19], [-2.21, 2.22, 11.19], [-0.0, 4.44, 11.19], [-2.23, 6.65, 11.19], [0.0, 6.65, 12.77], [0.0, 2.22, 12.77], [-6.65, 2.22, 14.34], [0.0, 4.44, 14.34], [-2.22, 2.22, 14.34], [-8.87, 0.0, 14.34], [-2.22, 4.44, 15.91], [-6.65, 4.44, 15.91], [0.0, 0.0, 17.48], [-2.22, 2.22, 17.48], [0.0, 4.44, 17.48], [-6.65, 2.22, 17.48], [0.0, 6.65, 19.05], [0.0, 2.22, 19.05], [-2.22, 6.65, 20.61], [-8.87, 4.44, 20.61], [-2.22, 2.22, 20.61], [-4.44, 4.44, 20.61], [-2.22, 4.44, 22.18], [-6.65, 4.44, 22.18], [0.0, 0.0, 23.75], [-2.22, 2.22, 23.75], [0.0, 4.44, 23.75], [-6.65, 2.22, 23.75], [-8.87, 6.65, 25.32], [-8.87, 2.22, 25.32], [-6.66, 2.19, 26.93], [0.01, 4.44, 26.83], [-6.65, 6.68, 26.93], [-8.86, 8.86, 26.96], [-2.22, 4.43, 28.3], [-6.65, 4.44, 28.41], [-0.15, 8.83, 30.29], [-2.17, 2.22, 29.89], [-8.86, 4.78, 29.87], [-2.27, 6.65, 29.89], [-0.29, 2.73, 31.4], [-4.43, 2.22, 6.85], [-6.74, 2.22, 8.05], [-4.44, 0.01, 8.01], [-6.57, 6.66, 8.05], [-4.44, 4.43, 8.01], [-6.65, 0.0, 9.63], [-2.22, 0.0, 9.63], [-0.0, 8.87, 11.19], [-6.65, 6.65, 11.19], [-4.44, 0.01, 11.19], [-6.66, 2.22, 11.19], [-4.44, 2.22, 12.77], [-4.44, 6.65, 12.77], [-2.22, 6.65, 14.34], [-4.44, 0.0, 14.34], [-6.65, 6.65, 14.34], [-4.44, 4.44, 14.34], [-6.65, 0.0, 15.91], [-2.22, 0.0, 15.91], [-4.44, 4.44, 17.48], [-6.65, 6.65, 17.48], [-4.44, 0.0, 17.48], [-2.22, 6.65, 17.48], [-4.44, 2.22, 19.05], [-4.44, 6.65, 19.05], [-6.65, 2.22, 20.61], [-4.44, 0.0, 20.61], [-6.65, 6.65, 20.61], [-8.87, 0.0, 20.61], [-6.65, 0.0, 22.18], [-2.22, 0.0, 22.18], [-4.44, 4.44, 23.75], [-6.65, 6.65, 23.75], [-4.44, 0.0, 23.75], [-2.22, 6.65, 23.75], [-4.44, 2.22, 25.32], [-4.44, 6.65, 25.32], [-2.22, 6.67, 26.83], [-4.45, 0.01, 26.96], [-2.21, 2.2, 26.83], [-4.44, 4.43, 26.83], [-6.65, 8.87, 28.62], [-2.22, 8.87, 28.43], [-4.45, 4.09, 29.87], [-6.47, 6.69, 30.15], [-4.28, 0.04, 30.29], [-6.84, 2.18, 30.15], [-4.15, 6.14, 31.4], [-0.74, 2.96, 43.44], [-8.14, 4.43, 43.53], [-8.14, 4.43, 41.39], [-0.74, 2.95, 41.38], [-0.74, 2.95, 39.32], [-8.13, 4.43, 39.32], [-8.16, 4.49, 37.25], [-0.74, 2.94, 37.25], [-0.76, 2.93, 35.17], [-8.16, 4.43, 35.2], [-8.11, 4.42, 33.12], [-0.75, 2.93, 33.23], [-0.74, 5.91, 43.44], [-8.14, 7.39, 43.53], [-8.14, 7.39, 41.39], [-0.74, 5.91, 41.38], [-0.74, 5.91, 39.32], [-8.13, 7.39, 39.32], [-8.18, 7.36, 37.23], [-0.77, 5.9, 37.25], [-0.78, 5.9, 35.1], [-8.17, 7.39, 35.17], [-8.12, 7.33, 33.08], [-0.73, 5.89, 33.12], [-0.74, 8.87, 43.44], [-8.14, 1.48, 43.53], [-8.14, 1.48, 41.39], [-0.74, 8.87, 41.38], [-0.74, 8.87, 39.32], [-8.13, 1.48, 39.32], [-8.13, 1.43, 37.25], [-0.75, 8.89, 37.26], [-0.77, 8.85, 35.09], [-8.15, 1.43, 35.18], [-8.06, 1.44, 33.1], [-0.71, 8.82, 32.98], [-6.66, 2.96, 43.44], [-5.18, 4.43, 43.53], [-5.18, 4.43, 41.39], [-6.66, 2.95, 41.38], [-6.66, 2.95, 39.32], [-5.18, 4.43, 39.32], [-5.15, 4.38, 37.25], [-6.68, 2.95, 37.25], [-6.66, 2.96, 35.22], [-5.15, 4.44, 35.2], [-5.2, 4.45, 33.12], [-6.64, 2.98, 33.29], [-6.66, 5.91, 43.44], [-5.18, 7.39, 43.53], [-5.18, 7.39, 41.39], [-6.66, 5.91, 41.38], [-6.66, 5.91, 39.32], [-5.18, 7.39, 39.32], [-5.18, 7.44, 37.25], [-6.63, 5.91, 37.25], [-6.66, 5.9, 35.22], [-5.16, 7.43, 35.18], [-5.25, 7.43, 33.1], [-6.67, 5.89, 33.29], [-6.66, 8.87, 43.44], [-5.18, 1.48, 43.53], [-5.18, 1.48, 41.39], [-6.66, 8.87, 41.38], [-6.66, 8.87, 39.32], [-5.18, 1.48, 39.32], [-5.14, 1.5, 37.23], [-6.66, 8.87, 37.26], [-6.66, 8.87, 35.19], [-5.14, 1.48, 35.17], [-5.2, 1.54, 33.08], [-6.66, 8.87, 33.19], [-3.7, 2.96, 43.44], [-2.23, 4.43, 43.53], [-2.22, 4.43, 41.39], [-3.7, 2.95, 41.38], [-3.7, 2.95, 39.32], [-2.22, 4.43, 39.32], [-2.22, 4.43, 37.24], [-3.67, 2.97, 37.25], [-3.66, 2.97, 35.1], [-2.22, 4.43, 35.14], [-2.22, 4.43, 32.92], [-3.71, 2.98, 33.12], [-3.7, 5.91, 43.44], [-2.23, 7.39, 43.53], [-2.22, 7.39, 41.39], [-3.7, 5.91, 41.38], [-3.7, 5.91, 39.32], [-2.22, 7.39, 39.32], [-2.16, 7.4, 37.24], [-3.71, 5.93, 37.25], [-3.68, 5.94, 35.17], [-2.22, 7.42, 35.12], [-2.24, 7.38, 32.86], [-3.69, 5.94, 33.23], [-3.7, 8.87, 43.44], [-2.23, 1.48, 43.53], [-2.22, 1.48, 41.39], [-3.7, 8.87, 41.38], [-3.7, 8.87, 39.32], [-2.22, 1.48, 39.32], [-2.28, 1.47, 37.24], [-3.69, 8.85, 37.26], [-3.67, 0.01, 35.08], [-2.22, 1.44, 35.12], [-2.2, 1.48, 32.86], [-3.73, 0.05, 32.98]], "largest_force_eV_per_A": 0.039}, "notes_on_the_results": {"warnings": ["HoNiSb's bare levels, and so the dipole, are those of its partly filled plane, and may be far from a real surface's. So may the line-up, where the crystals hardly bond."]}, "run_times": ["structure search with the learned potential PET-MAD and D3 (204 atoms): 251 s on 16 vCPUs (AMD EPYC).", "r²SCAN+rVV10 potentials and edges of a bulk crystal in our DFT code (3 atoms): 6 s on 16 vCPUs (AMD EPYC).", "HSE06 band edges of a bulk crystal in our DFT code (3 atoms): 23 s on 16 vCPUs (AMD EPYC).", "r²SCAN+rVV10 relaxation of a slab in our DFT code, 5 runs (96 to 204 atoms): 74 to 2,002 s each on 16 vCPUs (Intel Xeon).", "r²SCAN+rVV10 single point of a slab in our DFT code, 2 runs (204 atoms): 297 s each on 60 vCPUs (AMD EPYC).", "r²SCAN+rVV10 single point of a slab in our DFT code, 3 runs (96 to 108 atoms): 33 to 302 s each on 16 vCPUs (Intel Xeon)."]}